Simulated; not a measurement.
{"material": "Pm-3m SrTiO₃(110) on P-4m2 AlGaAs₂(100) [zincblende (110)]", "family": "junctions of semiconductors and insulators", "design": {"substrate": "AlGaAs2", "film": "SrTiO3", "fit": 1}, "method": "One abrupt interface between two stoichiometric slabs in vacuum, at 0 K, with the film strained to the substrate. Indices are on the axes of each space group's standard setting. Each crystal was relaxed beforehand in r²SCAN+rVV10 in VASP. The learned potential PET-MAD ranked its faces and endings, and with D3 chose the arrangement, and but for magnetic metals and some other magnets set the film's thinning and inner displacements and each slab's far face, which DFT holds as they are. r²SCAN+rVV10 in our DFT code (PAW, 480 eV, dipole correction) relaxed up to 6 Å on each side of the interface, and the same atoms of each slab alone, for up to three pairs of endings. The values are those of the pair with the highest work of separation less the cost of its two cuts, which is the potential's less what the bare slabs gain in DFT. Band edges are those of the unstrained bulk crystals in HSE06, plus any spin–orbit shift from r²SCAN in VASP, lined up by the atoms' potentials in each slab's middle, and followed to the interface along any field there.", "check_against_measurements": {"summary": "The valence offsets were compared with published measurements on 103 pairs, whatever face was measured, and the conduction offsets on 40, many of them derived from measured gaps. They were 0.91 and 0.93 eV off (root mean square). Half of the valence offsets were within 0.38 eV, but 19 missed by over 1 eV, and the worst by 3.9 eV. Sorted afterwards, those with a face that is said to be made neutral by a partly filled plane, or with a warning of a field, did no better than predicting no change, and those with a gap of over 6 eV were about 1.2 eV off. The work and the dipole are unchecked. About a fifth of the library was added after this comparison: most of its magnets, ordered alloys and semimetals, every crystal of over 24 atoms, and those with Pr, Nd or a noble gas.", "properties": {"valence offset": {"bar": "missed, with a mean error in a change of 0.92 eV, against a bar of 0.35 and 1.76 for predicting no change", "least_change_taken_as_resolved": "0.95 eV"}, "conduction offset": {"bar": "missed, with a mean error in a change of 0.70 eV, against a bar of 0.35 and 1.42 for predicting no change", "least_change_taken_as_resolved": "0.95 eV"}}}, "warnings": ["Under this face, AlGaAs₂'s ordered cell has planes with unlike shares of Ga and Al, where a random alloy's are alike. So its bare levels and the values belong to this ordering and ending, and needn't be the alloy's.", "AlGaAs₂ is a small ordered cell, which stands for a crystal whose mixed atoms are usually disordered. Its gap and band edges may differ from a random one's by a few tenths of an eV.", "Nothing tests how far the two crystals would react in time, or whether this interface could be grown. Other faces, endings or oxygen contents can give very different values."], "caution": "Some of these results are doubtful; see the notes after them.", "substrate": {"formula": "AlGaAs2", "space_group": "P-4m2", "lattice_lengths_A": [3.996, 3.996, 5.672], "face": "(100)", "cells_in_the_ending": 1, "outer_planes_before_relaxing": "AlAs, GaAs at 2.0 Å", "on_the_relaxed_bare_face": "each element's outermost atom lies at a depth of 0.0 Å for As, 0.7 Å for Al and 2.2 Å for Ga", "hse06_gap_eV": 1.75, "r2scan_rvv10_gap_without_spin_orbit_coupling_eV": 1.46, "spin_orbit_coupling_included": true, "bare_ionisation_energy_eV": 5.42, "bare_electron_affinity_eV": 3.67}, "film": {"formula": "SrTiO3", "space_group": "Pm-3m", "lattice_lengths_A": [3.902, 3.902, 3.902], "face": "(110)", "cells_in_the_ending": 1, "outer_planes_before_relaxing": "O, SrTiO at 1.4 Å, O₂ at 2.8 Å (the cut goes through a plane of O₂, and leaves it partly filled, with O)", "on_the_relaxed_bare_face": "each element's outermost atom lies at a depth of 0.0 Å for O, 1.0 Å for Sr and 1.1 Å for Ti", "note": "The lattice lengths are the unstrained crystal's, and the bare levels the strained film's.", "hse06_gap_eV": 3.34, "r2scan_rvv10_gap_without_spin_orbit_coupling_eV": 2.27, "spin_orbit_coupling_included": true, "bare_ionisation_energy_eV": 6.99, "bare_electron_affinity_eV": 3.65}, "fit": "1 cell of SrTiO₃(110) on 1 of AlGaAs₂(100), with [001] along [010], in 22.7 Å² and 59 atoms; the film is strained by +2.8% and +2.4% in the plane and −1.4% along its normal", "values": {"valence_offset_eV": -3.21, "conduction_offset_eV": -1.62, "work_of_separation_J_per_m2": 1.72, "shortest_distance_across_A": 1.81, "interface_dipole_eV": -1.64, "alignment": "staggered (type II), with the lower conduction edge in SrTiO₃ and the higher valence edge in AlGaAs₂"}, "standard_errors": {"valence_offset_eV": 0.2, "conduction_offset_eV": 0.2, "interface_dipole_eV": 0.2}, "definitions": {"valence_offset_eV": "The film's valence edge less the substrate's.", "conduction_offset_eV": "The film's conduction edge less the substrate's.", "work_of_separation_J_per_m2": "The energy to part the interface into two relaxed slabs, with the film still strained.", "shortest_distance_across_A": "The shortest distance between an atom of the substrate and one of the film.", "interface_dipole_eV": "How far joining raises the film's levels against the substrate's, from where a common vacuum level puts them.", "standard_errors": "Rough allowances for tied endings, a field in a slab, charge in r²SCAN's bands or a semimetal's gap on the k-mesh. They aren't statistical, and leave out the method's own error."}, "search": ["the learned potential PET-MAD, with D3's dispersion, relaxed 32 placings of 2 pairs of endings, and has a work of separation of 1.80 J/m² for this one", "AlGaAs₂ ends, before relaxing and in one cell of its face, in AlAs, GaAs at 2.0 Å", "SrTiO₃ ends, before relaxing and in one cell of its face, in O, SrTiO at 1.4 Å, O₂ at 2.8 Å (the cut goes through a plane of O₂, and leaves it partly filled, with O)", "AlGaAs₂'s indices are on its ordered cell's axes, and its (100) is the (110) face of its parent zincblende"], "other_endings": ["in the same DFT with AlGaAs₂ ending in GaAs, AlAs at 2.0 Å, which ranks 0.54 J/m² behind: valence offset −3.15 eV, conduction offset −1.56 eV, dipole −1.67 eV and work of separation 1.19 J/m², with a bare ionisation energy of 5.51 eV for AlGaAs₂ and O–Ga nearest across (its joined cell's furthest atom, of O, moved 0.56 Å; less sure, for charge in r²SCAN's own bands)"], "bonding": "shortest distance across 1.81 Å (O–Al, the film's atom first); contacts within 1.17 times their covalent radii and 0.7 Å of both atoms' shortest: O–Al 4.4 per nm² at 1.81 Å, Sr–As 4.4 per nm² at 3.15 Å", "structure": {"cell_A": [[3.996, 0.0, 0.0], [0.0, 5.672, 0.0], [0.0, 0.0, 56.0]], "symbols": "Ga As Al As Ga As Al As Ga As Al As Ga As Al As Ga As Al As Ga As Al As O Sr Ti O O O Sr Ti O O O Sr Ti O O O Sr Ti O O O Sr Ti O O O Sr Ti O O O Sr Ti O O", "substrate_atoms": 24, "positions_from_the_learned_potential_A": [[3.99, 5.25, 7.54], [1.99, 4.08, 6.84], [2.0, 2.85, 8.98], [3.99, 1.43, 9.09], [0.0, 5.65, 11.09], [2.0, 4.22, 11.05], [2.0, 2.84, 13.07], [0.0, 1.42, 13.07], [0.0, 0.0, 15.07], [2.0, 4.25, 15.07], [2.0, 2.84, 17.07], [0.0, 1.42, 17.07], [0.0, 0.0, 19.06], [2.0, 4.25, 19.06], [2.0, 2.84, 21.06], [0.0, 1.42, 21.06], [0.0, 0.0, 23.06], [2.0, 4.25, 23.06], [1.99, 2.83, 25.07], [3.99, 1.42, 25.04], [0.0, 0.02, 27.08], [2.0, 4.26, 27.03], [1.99, 2.76, 28.97], [3.99, 1.32, 29.1], [1.91, 4.24, 49.16], [3.91, 5.48, 48.1], [1.92, 2.85, 48.12], [3.9, 2.42, 48.18], [1.9, 0.9, 46.91], [1.91, 3.78, 46.58], [3.91, 2.62, 45.36], [1.92, 5.47, 45.4], [3.9, 5.39, 45.39], [1.91, 3.99, 44.03], [1.91, 1.15, 44.03], [3.9, 5.41, 42.67], [1.91, 2.57, 42.67], [3.9, 2.57, 42.67], [1.91, 1.15, 41.31], [1.91, 3.99, 41.31], [3.9, 2.57, 39.95], [1.91, 5.41, 39.95], [3.9, 5.41, 39.95], [1.91, 3.99, 38.59], [1.91, 1.15, 38.59], [3.9, 5.41, 37.23], [1.91, 2.57, 37.23], [3.9, 2.57, 37.23], [1.92, 1.21, 35.72], [1.93, 4.04, 35.92], [3.87, 2.65, 34.64], [1.82, 5.41, 34.48], [3.96, 5.35, 34.49], [1.93, 3.69, 33.33], [1.95, 0.67, 32.78], [3.87, 5.09, 31.65], [1.78, 2.46, 32.02], [3.96, 2.4, 32.11], [1.96, 3.63, 30.55]], "relaxed_positions_A": [[3.99, 5.25, 7.54], [1.99, 4.08, 6.84], [2.0, 2.85, 8.98], [3.99, 1.43, 9.09], [0.0, 5.65, 11.09], [2.0, 4.22, 11.05], [2.0, 2.84, 13.07], [0.0, 1.42, 13.07], [0.0, 0.0, 15.07], [2.0, 4.25, 15.07], [2.0, 2.84, 17.07], [0.0, 1.42, 17.07], [0.0, 0.0, 19.06], [2.0, 4.25, 19.06], [2.0, 2.84, 21.06], [0.0, 1.42, 21.06], [0.0, 0.0, 23.06], [2.0, 4.25, 23.06], [2.0, 2.84, 25.07], [4.0, 1.42, 25.05], [0.01, 0.03, 27.09], [2.01, 4.27, 27.05], [2.0, 2.79, 28.99], [4.0, 1.34, 29.13], [1.9, 4.23, 49.15], [3.9, 5.46, 48.09], [1.91, 2.83, 48.11], [3.9, 2.4, 48.17], [1.9, 0.88, 46.9], [1.9, 3.76, 46.57], [3.9, 2.6, 45.35], [1.92, 5.46, 45.39], [3.89, 5.37, 45.38], [1.9, 3.97, 44.02], [1.9, 1.13, 44.02], [3.9, 5.39, 42.66], [1.9, 2.55, 42.66], [3.9, 2.55, 42.66], [1.9, 1.13, 41.3], [1.9, 3.97, 41.3], [3.9, 2.55, 39.94], [1.9, 5.39, 39.94], [3.9, 5.39, 39.94], [1.9, 3.97, 38.58], [1.9, 1.13, 38.58], [3.9, 5.39, 37.22], [1.9, 2.55, 37.22], [3.9, 2.55, 37.22], [1.91, 1.19, 35.73], [1.92, 4.01, 35.93], [3.87, 2.62, 34.63], [1.81, 5.39, 34.47], [3.95, 5.34, 34.5], [1.93, 3.69, 33.34], [1.94, 0.67, 32.81], [3.87, 5.1, 31.63], [1.78, 2.47, 32.0], [3.95, 2.41, 32.12], [1.95, 3.67, 30.57]], "largest_force_eV_per_A": 0.023}, "notes_on_the_results": {"warnings": ["The slab of SrTiO₃ carries a field, by which its levels are put 0.16 eV lower at the interface than in its middle. The values are less sure for that.", "SrTiO₃'s bare levels, and so the dipole, are those of its partly filled plane, and may be far from a real surface's. So may the line-up, where the crystals hardly bond.", "In r²SCAN's narrower gaps the two crystals' bands overlap, so charge that passes between them may make the offsets too small."]}, "run_times": ["structure search with the learned potential PET-MAD and D3 (59 atoms): 232 s on 16 vCPUs (Intel Xeon).", "r²SCAN+rVV10 potentials and edges of a bulk crystal in our DFT code, 2 runs (4 to 5 atoms): 4 to 7 s each on 16 vCPUs (AMD EPYC, Intel Xeon).", "HSE06 band edges of a bulk crystal in our DFT code, 2 runs (4 to 5 atoms): 5 to 9 s each on 16 vCPUs (AMD EPYC, Intel Xeon).", "r²SCAN+rVV10 relaxation of a slab in our DFT code, 5 runs (24 to 59 atoms): 20 to 171 s each on 16 vCPUs (AMD EPYC).", "r²SCAN+rVV10 single point of a slab in our DFT code, 5 runs (24 to 59 atoms): 13 to 159 s each on 16 vCPUs (AMD EPYC, Intel Xeon)."]}